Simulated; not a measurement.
{"formula": "SrPdPtGe2", "space_group": "P4/nmm", "property": "orbital make-up of the electronic states", "method": {"name": "r²SCAN, with Löwdin's projections of the states", "program": "our DFT code", "known_error": "In our tests on 61 crystals, our DFT code and VASP agreed within 0.05 eV on a centre and 1 point on a share nine times in ten, but another choice of orbitals often changes a share by 10 to 60% of itself, and typically moves a centre by 0.1 eV, or by 0.3 for an early metal's d and 0.7 for a metal's p."}, "notes": ["Our DFT code projects the states on free atoms' orbitals, made orthogonal by Löwdin's method, and our own script averages over energy, so counts and shares are approximate.", "A shell's centre is the mean energy of the middle 80% of its filled states, over all its element's atoms, and its marks are the means around their 10% and 90% points. Its count includes its share of the bonds, so a formally empty shell has one too.", "Energies are from the Fermi level, and states are counted down to −12 eV, or −17 for Ge 4s and Ge 4p. A shell may have gaps between its marks, so its centre is a mean and needn't be a level. Weight in a distant band can pull a mark far out, and the centre too.", "Densities of states are of both spins, and are converged to about 5%, except beside narrow peaks and in dips. Those at the Fermi level are averaged over about 0.1 eV, so beside a steep edge they take in its tail.", "The rest of the states lies in shells that aren't named, such as most elements' outer s, or in no orbital, as between the atoms. Most metals' empty p shells aren't projected on, so their neighbours' counts and shares take in part of that weight.", "The empty d shell of Sr is projected on for the shares, and not for the counts.", "The d shell of Sr is wide enough to take in part of the neighbours' states, so its weight at the Fermi level can be too high.", "These states are calculated without spin–orbit coupling, which would split Pt 5d."], "structure": {"origin_choice": 2, "cell": {"a": 4.448, "c": 9.952}, "sites": [["Sr", "2c", 0.25, 0.25, 0.2531], ["Pd", "2a", 0.75, 0.25, 0], ["Pt", "2c", 0.25, 0.25, 0.6227], ["Ge", "2b", 0.75, 0.25, 0.5], ["Ge", "2c", 0.25, 0.25, 0.8763]], "relaxed_in": "r²SCAN", "starting_structure": "a guess, made by putting other elements into another crystal's structure, and relaxing or resizing it with learned potentials"}, "values": {"filled_shells": {"Pd 4d": {"electrons_per_atom": 9.3, "centre_eV": -3.44, "lower_mark_eV": -4.8, "upper_mark_eV": -2.0}, "Pt 5d": {"electrons_per_atom": 9.0, "centre_eV": -3.88, "lower_mark_eV": -5.6, "upper_mark_eV": -2.0}, "Ge 4s": {"electrons_per_atom": 1.5, "centre_eV": -8.85, "lower_mark_eV": -10.6, "upper_mark_eV": -2.5}, "Ge 4p": {"electrons_per_atom": 3.0, "centre_eV": -3.32, "lower_mark_eV": -6.0, "upper_mark_eV": -0.5}}, "states_at_the_fermi_level_per_eV_per_atom": 0.44, "mean_states_per_eV_per_atom_in_ranges_from_the_fermi_level": {"−1.5 to 0 eV": 0.48, "−0.3 to 0 eV": 0.49, "0 to 0.3 eV": 0.42, "0 to 1.5 eV": 0.39}, "shares_at_the_fermi_level_percent": {"Ge 4p": 44, "Sr 4d": 18, "Pd 4d": 14, "Pt 5d": 12, "Ge 4s": 5, "the rest": 7}, "states_at_the_fermi_level_per_eV_per_atom_of_its_element": {"Sr 4d": 0.41, "Pd 4d": 0.3, "Pt 5d": 0.26, "Ge 4s": 0.052, "Ge 4p": 0.49}}, "ground_state": {"method": "r²SCAN", "program": "our DFT code", "energy_above_hull_meV_per_atom": 0, "magnetic_order": "none"}, "notes_on_the_results": {"notes": ["Within 1.5 eV of the Fermi level the density of states, per eV and atom and averaged over about 0.1 eV, is highest (0.63) at −0.70 eV. It stays above half of that from −2.18 to +1.33 eV, which reaches beyond those 1.5 eV. Within 1.5 eV of the Fermi level it is lowest (0.23) at the upper end of that range."]}, "run_times": {"this_property": ["Our DFT code, r²SCAN single point with density of states, 2 runs (10 atoms, 256 k-points, 1,575-point k-mesh for the density of states): 19 to 22 s each on 16 vCPUs (AMD EPYC).", "Of these, the runs added for the analysis of the shells (methods run: r²SCAN) used 5.9 vCPU-minutes.", "Of these, the runs added for the analysis of the Fermi level (methods run: r²SCAN) used 5.1 vCPU-minutes.", "A calculation may also rest on runs that weren't added for it."]}}